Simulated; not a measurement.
{"formula": "Pt7AlSi2", "space_group": "I4/mmm", "property": "plasma frequency and Fermi velocity", "method": {"name": "r²SCAN", "program": "The DFT code and BoltzTraP2 26.3.1", "known_error": "In our tests on 28 metals, its plasma frequencies missed the measured ones by 13% in the median and were mostly too high, most of all in the magnets Fe and FeSn, at 1.7 and 2.6 times the measured."}, "notes": ["BoltzTraP2 interpolated the bands from 335 irreducible k-points. The sums over the Fermi surface are at 300 K, without spin–orbit coupling. The plasma frequency is Drude's, unscreened. All electrons are taken to have one mean free path λ, which isn't calculated. Correlations that make electrons heavier are left out."], "structure": {"cell": {"a": 3.955, "c": 19.4}, "sites": [["Pt", "2a", 0, 0, 0], ["Pt", "4d", 0, 0.5, 0.25], ["Pt", "8g", 0, 0.5, 0.1009], ["Al", "2b", 0, 0, 0.5], ["Si", "4e", 0, 0, 0.1734]], "relaxed_in": "r²SCAN", "starting_structure": "a guess, made by putting other elements into another crystal's structure, and relaxing or resizing it with learned potentials"}, "values": {"plasma_frequency_eV": 4.06, "rms_fermi_velocity_1e5_m_per_s": 5.29, "resistivity_times_mean_free_path_1e-16_ohm_m2": 17.5, "lowest_plasma_frequency_eV": 3.93, "highest_plasma_frequency_eV": 4.29, "resistivity_times_mean_free_path_along_best_axis_1e-16_ohm_m2": 13.9, "resistivity_times_mean_free_path_along_worst_axis_1e-16_ohm_m2": 20.1}, "ground_state": {"method": "r²SCAN", "program": "dft", "energy_above_hull_meV_per_atom": 10, "magnetic_order": "none"}, "notes_on_the_results": {"notes": ["The plasma frequency is 3.93 eV in the ab plane and 4.29 along c, with a root mean square of 4.06. On their own k-mesh, these sums have 0.34 states per eV and atom at the Fermi level.", "The resistivity times λ is 20.1 × 10⁻¹⁶ Ω m² in the ab plane and 13.9 along c, with a harmonic mean of 17.5."]}, "run_times": {"this_property": ["r²SCAN single point with band energies (10 atoms, 288 k-points, bands at 65 k-points): 16 s on 4 vCPUs (AMD EPYC).", "r²SCAN single point with band energies, 4 runs (10 atoms, 288 k-points): from 9 s (bands at 157 k-points) to 19 s (bands at 320 k-points) on 16 vCPUs (AMD EPYC), summing to 60 s.", "BoltzTraP2, band interpolation and Boltzmann transport, 3 runs (10 atoms, 8 bands): from 10 s (65 irreducible k-points) to 13 s (157 irreducible k-points) on 4 vCPUs (AMD EPYC), summing to 34 s.", "Together these used 19 vCPU-minutes."]}}